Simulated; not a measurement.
{"property": "binding of a point defect to a dislocation", "host": "W", "host_structure": "bcc", "dislocation": "1/2⟨111⟩ 71° mixed dislocation", "burgers_vector": "1/2⟨111⟩, 2.73 Å long", "line": "⟨111⟩", "glide_plane": "{110}", "defect": "Re in place of W", "series": ["Substitutes for W, and its vacancy, at the 1/2⟨111⟩ 71° mixed dislocation in W, by defect", "Re in place of W at the dislocations of W, by dislocation", "Substitutional Re at the 1/2⟨111⟩ 71° mixed dislocation in bcc elements, by host"], "definition": "The defect's energy in the perfect crystal less that at its best place found at the core, each over the same cell without it, so that a positive value means attraction. The defect is defined by the atoms added and removed, and may take any shape.", "cell": "A periodic cell of 609 atoms, 8.2 Å long along the line, has two straight dislocations of opposite sign. Each lies 22 Å from the nearest other, and the cell was strained to cancel its mean normal stresses across the line, which leaves shear stresses of up to 0.9 GPa. One dislocation takes the defect.", "method": "Plane-wave PAW DFT in our DFT code, at 0 K, with no vibrations or spin–orbit coupling. Every run has a cutoff of 330 eV (the middle of its fade, and below the program's default for many elements), with our DFT code's larger frozen core for W, and Gaussian smearing of 0.25 eV. PBEsol relaxed the structures, at its own lattice. The values in r²SCAN and RPBE are single points on those, scaled to each one's own volume. Each supercell's energy follows our DFT code's search for lower electronic states, magnetic ones included. The reference is a perfect supercell of 216 atoms with the same length along the line. Forces are under 0.02 eV/Å, with the atoms over 11 Å across the line from the defect held, on a 1×1×2 k-mesh that is shifted by a quarter step. Half-shifted meshes of 2×2×8 and 3×3×8 in the two cells, run from the same moments with no new search, change PBEsol's binding by -0.05 eV, which is added to each method's value. They also decide between places within 0.08 eV.", "search": "At the core the learned potential PET-MAD made 31 relaxations, from unlike sites and from random leaps. DFT relaxed 6 structures: the lowest of those and some sites picked for their strain or bonding. The perfect crystal was searched likewise, with 1 in DFT.", "known_errors": "This kind of calculation narrowly missed its check against measurements. r²SCAN gave 9 of 13 bindings within a factor of 1.5 (median error 18%), while H in Al, N in Fe, O in Ta and Ag in Al were 36 to 70% too weak. Differences between like cases had 13 of 16 signs right, but a median error of 53%, where 50% was allowed. That covers only the hosts Al, Fe, Ni, Cu, Ag, Ta and W. In a test with embedded-atom potentials, this cell bound a vacancy 9% more strongly in W and 9% more strongly in Fe than a cell over twice as wide. In 5 DFT repeats, a line at least half as long again changed the binding by 0.015 eV (3%) on average. In 11 random cases, a search twice as wide and from another seed changed none by over 0.03 eV (3%). On nine bindings in Al, Cu, Mo and W, eight of them in smaller cells, r²SCAN in VASP differed by 0.012 eV (2%) on average, and by at most 0.035 eV (9%). On 27 in Al, Nb and Ta it differed by 0.029 eV (4%) on average, and most for Fe, whose moments differed too: by 0.12 eV (14%) in Ta, and by 0.23 eV in Nb, where our DFT code found no binding. In 58 tests of r²SCAN, PBEsol and RPBE on small cells, these settings gave forces within 0.5% of those at 600 eV with the default cores.", "binding_energy_eV": {"PBEsol": 0.49, "r²SCAN": 0.5, "RPBE": 0.48}, "agreement": "All find attraction. They span 0.02 eV, or 4% of their mean size.", "by_place": {"about": "PBEsol's binding at each unlike place that it relaxed, on the relaxations' mesh, plus the finer meshes' change of the best place's binding. So the other rows can be 0.1 eV off.", "columns": ["x from the core's middle (Å)", "y", "the clean site's volume (% over the crystal's)", "nearest atoms", "binding (eV)"], "rows": [[-1.2, -0.5, -3.1, "11 W at 2.47–3.08 Å", 0.49], [1.2, -0.5, -2.9, "11 W at 2.47–3.08 Å", 0.48], [-3.6, -0.4, -1.5, "13 W at 2.52–3.14 Å", 0.18], [0.0, -2.7, -5.1, "14 W at 2.60–3.12 Å", 0.16], [-1.6, 1.9, 13.0, "11 W at 2.65–3.29 Å", 0.01], [-16.2, 0.2, -0.1, "14 W at 2.72–3.15 Å", -0.03, "between the dislocations"]]}, "structures_in_PBEsol": {"about": "Of the main states. Atoms are given in Å from the guest, with z along the line, and at the core y normal to {110}. The crystal's nearest neighbours are 2.73 Å apart. A Löwdin charge depends on its basis, and suits only a comparison of the two places.", "clean_core": {"atoms_unlike_the_crystal's_by_common_neighbour_analysis_in_2.73_ang_of_line": {"other": 4}}, "at_the_core": {"ang_from_the_core's_middle": 1.3, "side": "the extra half-plane's (compressed)", "clean_site's_Voronoi_volume_percent_over_the_crystal's": -3.1, "nearest_atoms": "11 W at 2.47–3.08 Å", "ang_off_its_site": 0.04, "host_atoms_that_moved_over_0.3_bonds": 0, "Lowdin_charge_e": 0.18, "moment_added_to_the_cell_muB": 0.0, "atoms": ["Re 0.00 0.00 0.00", "W 2.31 0.06 0.88", "W -2.35 0.20 -0.85", "W -1.28 -2.15 0.94", "W 1.18 -2.22 -0.93", "W -0.40 2.41 1.20", "W 0.01 0.02 2.72", "W 0.01 0.02 -2.73", "W -0.42 2.40 -1.52", "W 2.33 0.05 -1.84", "W -2.36 0.19 1.88", "W -1.28 -2.16 -1.79", "W 1.18 -2.22 1.80", "W 2.85 2.44 -0.31", "W -3.18 2.53 0.21"]}, "in_the_perfect_crystal": {"nearest_atoms": "14 W at 2.73–3.15 Å", "ang_off_its_site": 0.0, "host_atoms_that_moved_over_0.3_bonds": 0, "Lowdin_charge_e": 0.23, "moment_added_to_the_cell_muB": 0.0, "atoms": ["Re 0.00 0.00 0.00", "W 0.00 0.00 -2.73", "W 0.00 0.00 2.73", "W -1.29 -2.23 0.91", "W 1.29 -2.23 -0.91", "W 1.29 2.23 -0.91", "W -2.57 0.00 -0.91", "W 2.57 0.00 0.91", "W -1.29 2.23 0.91", "W 1.29 -2.22 1.82", "W -1.28 2.23 -1.82", "W -2.57 0.00 1.82", "W 2.57 0.00 -1.82", "W 1.28 2.23 1.82", "W -1.28 -2.23 -1.82"]}}, "run_times": ["PBEsol relaxation of the host alone in the dipole's cell, with a search for lower electronic states, in our DFT code (609 atoms): 134 s on one H200.", "a search of a defect's sites and shapes, with the learned potential PET-MAD, 2 runs (216 to 609 atoms): 76 to 85 s each on 16 vCPUs (AMD EPYC, Intel Xeon).", "PBEsol relaxation of the defect in the dipole's cell, with a search for lower electronic states, in our DFT code, 6 runs (609 atoms): 120 to 130 s each on one H100.", "PBEsol single point of the host alone in the dipole's cell, on a finer mesh, in our DFT code (609 atoms): 82 s on one H100.", "PBEsol single point of the defect in the dipole's cell, on a finer mesh, in our DFT code, 2 runs (609 atoms): 85 to 86 s each on one H100.", "r²SCAN single point of the defect in the dipole's cell, with a search for lower electronic states, in our DFT code (609 atoms): 191 s on one H100.", "r²SCAN single point of the host alone in the dipole's cell, with a search for lower electronic states, in our DFT code (609 atoms): 190 s on one H200.", "RPBE single point of the defect in the dipole's cell, with a search for lower electronic states, in our DFT code (609 atoms): 109 s on one H100.", "RPBE single point of the host alone in the dipole's cell, with a search for lower electronic states, in our DFT code (609 atoms): 99 s on one H100.", "PBEsol relaxation of the host alone in the perfect supercell, with a search for lower electronic states, in our DFT code (216 atoms): 1,036 s on 8 vCPUs (AMD EPYC).", "PBEsol relaxation of the defect in the perfect supercell, with a search for lower electronic states, in our DFT code (216 atoms): 888 s on 8 vCPUs (AMD EPYC).", "PBEsol single point of the host alone in the perfect supercell, on a finer mesh, in our DFT code (216 atoms): 25 s on one H200.", "PBEsol single point of the defect in the perfect supercell, on a finer mesh, in our DFT code (216 atoms): 26 s on one H200.", "r²SCAN single point of the defect in the perfect supercell, with a search for lower electronic states, in our DFT code (216 atoms): 1,362 s on 8 vCPUs (AMD EPYC).", "r²SCAN single point of the host alone in the perfect supercell, with a search for lower electronic states, in our DFT code (216 atoms): 1,299 s on 8 vCPUs (AMD EPYC).", "RPBE single point of the defect in the perfect supercell, with a search for lower electronic states, in our DFT code (216 atoms): 798 s on 8 vCPUs (AMD EPYC).", "RPBE single point of the host alone in the perfect supercell, with a search for lower electronic states, in our DFT code (216 atoms): 767 s on 8 vCPUs (AMD EPYC)."]}